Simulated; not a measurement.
{"formula": "Fr2Li3At5", "space_group": "C2/m", "property": "relaxed structure and formation energy", "method": {"name": "r²SCAN+rVV10", "program": "our DFT code", "known_error": "On compounds with a large volume per atom in our tests, it missed measured formation enthalpies by 0.06 eV per atom and volumes by 1.7% on average."}, "notes": ["The values with spin–orbit coupling rest on a further run, with no atom moved. All the others leave it out. In our tests on six compounds, our DFT code and VASP differed by 0.01 eV per atom on average in the coupling's effect on the formation energy.", "The hull is built from a list of measured and predicted phases of these elements, in the same method. Most of those were relaxed by a learned potential and then loosely by DFT, which in a few left the potential's cell as it was.", "A label such as Li1 counts that element's sites, in the structure's order.", "Nearly all the compounds of At and Fr from which the hull is built are copies of like elements' compounds, so a missing competing phase is likelier than usual.", "Spin–orbit coupling, left out unless a result names it, is strong in At. In our r²SCAN tests it raised four astatides' formation energies by 0.2 eV per At atom, lowered KAtF₄'s by as much, and narrowed the astatides' gaps by up to 0.9 eV.", "Astatine and francium have no stable isotopes, so this crystal is radioactive.", "The gap in r²SCAN+rVV10 is typically 20 to 30% too narrow, by our tests.", "With spin–orbit coupling a gap in r²SCAN+rVV10 is usually too narrow, so it needn't be nearer the real one than the gap without."], "structure": {"cell": {"a": 17.363, "b": 4.794, "c": 11.153, "beta": 115.26}, "sites": [["Fr", "4i", 0.1839, 0, 0.724], ["Li", "2a", 0, 0, 0], ["Li", "4i", 0.4504, 0, 0.7102], ["At", "2d", 0, 0.5, 0.5], ["At", "4i", 0.1416, 0, 0.3097], ["At", "4i", 0.3972, 0, 0.0563]], "relaxed_in": "r²SCAN+rVV10", "before_relaxation": {"source": "a guess, made by putting other elements into another crystal's structure, with its cell estimated from like compounds, by learned potentials and a fit to DFT's volumes", "space_group": "C2/m", "cell": {"a": 17.667, "b": 4.898, "c": 11.347, "beta": 115}, "sites": [["Fr", "4i", 0.184, 0, 0.7179], ["Li", "2a", 0, 0, 0], ["Li", "4i", 0.4558, 0, 0.716], ["At", "2d", 0, 0.5, 0.5], ["At", "4i", 0.1307, 0, 0.3018], ["At", "4i", 0.3974, 0, 0.0518]]}}, "values": {"formation_energy_eV_per_atom": -1.305, "energy_above_hull_meV_per_atom": 7, "band_gap_eV": 3.24, "gap_is_direct": true, "least_direct_gap_eV": 3.24, "density_g_per_cm3": 6.0, "volume_Å3_per_atom": 41.98, "magnetic_order": "none", "formation_energy_with_spin_orbit_eV_per_atom": -1.195, "band_gap_with_spin_orbit_eV": 2.42, "least_direct_gap_with_spin_orbit_eV": 2.42, "dimensions_of_bonding": 3, "is_polar": false, "nearest_neighbours_Å": {"Li–At": 2.81, "Fr–At": 3.92}, "neighbours": {"Fr": "8 At at 3.92 to 4.36 Å", "Li1": "6 At (4 at 3.21 and 2 at 3.28 Å) [LiAt₆ octahedron, angles 83 to 97°]", "Li2": "4 At (1 at 2.81, 1 at 2.82 and 2 at 2.84 Å) [LiAt₄ tetrahedron, angles 106 to 115°]", "At1": "2 Li at 2.82 Å (180° apart) and 4 Fr at 3.92 Å", "At2": "3 Li (2 at 2.84 and 1 at 3.28 Å, the nearest two 115° apart) and 3 Fr (2 at 4.00 and 1 at 4.36 Å)", "At3": "3 Li (1 at 2.81 and 2 at 3.21 Å) and 3 Fr (1 at 3.97 and 2 at 4.08 Å)"}, "shortest_distances_of_other_pairs_Å": {"Li–Li": 3.82}, "lowest_mixture_of_other_formulas": [{"formula": "FrLi2At3", "space_group": "Cmcm", "share_of_atoms": 0.9, "formation_energy_eV_per_atom": -1.286, "structure_is_by_analogy": true}, {"formula": "FrAt", "space_group": "Pm-3m", "share_of_atoms": 0.1, "formation_energy_eV_per_atom": -1.557, "structure_is_by_analogy": true}], "energy_above_that_mixture_meV_per_atom": 7}, "notes_on_the_results": {"notes": ["DFT reaches this structure both by itself and after a learned potential has taken the relaxation's first steps. No distortion of lower symmetry was looked for, except any that an order of spins or orbitals brings, so the crystal may be unstable against one.", "The formation energy is relative to bcc Fr (a calculated form, as the solid has never been made), bcc Li and solid At₂ (a calculated form, as the solid has never been made).", "No other structure of this formula was found to lie lower.", "The relaxed crystal is itself among the listed phases, one built by analogy with a form of Cs₂Li₃I₅.", "No moments survive from a start with parallel spins.", "The band gap is direct, at Γ."]}, "run_times": {"relaxation_and_ground_state": ["The learned potential PET-MAD, first guess at the structure, which DFT may not use (10 atoms): 9 s on 4 vCPUs (AMD EPYC).", "Our DFT code, r²SCAN+rVV10 single point, 3 runs (10 atoms, 24 k-points): from 32 s to 2.2 min (spin-polarised) on 4 vCPUs (Intel Xeon), summing to 4.6 min.", "Our DFT code, r²SCAN+rVV10 relaxation, unconverged (10 atoms, 24 k-points, 31 steps): 4.5 min on 16 vCPUs (Intel Xeon).", "Our DFT code, r²SCAN+rVV10 relaxation, 2 runs (10 atoms, 2 steps): 20 s (24 k-points) and 43 s (108 k-points) on 16 vCPUs (Intel Xeon).", "Our DFT code, r²SCAN+rVV10 relaxation (10 atoms, 16 k-points, 6 steps): 2.8 min on 4 vCPUs (Intel Xeon).", "Our DFT code, r²SCAN+rVV10 single point with band energies (10 atoms, 24 k-points, bands at 49 k-points): 17 s on 16 vCPUs (Intel Xeon).", "Our DFT code, r²SCAN+rVV10 single point with band energies (10 atoms, 24 k-points, bands at 5 k-points): 72 s on 4 vCPUs (Intel Xeon).", "Our DFT code, r²SCAN+rVV10+SOC single point with band energies, 2 runs (10 atoms, 24 k-points): 86 s (bands at 10 k-points) and 8.9 min (with a search for the band edges over many further k-points) on 16 vCPUs (Intel Xeon).", "Together these used 4.9 vCPU-hours."]}}